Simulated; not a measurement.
{"material": "P6₄22 TaSi₂(10-10) on P-31m Li₂ZrF₆(10-11)", "family": "metals on semiconductors and insulators", "design": {"substrate": "Li2ZrF6", "film": "TaSi2", "fit": 1}, "method": "One abrupt interface between two stoichiometric slabs in vacuum, at 0 K, with the film strained to the substrate. Indices are on the axes of each space group's standard setting. Each crystal was relaxed beforehand in r²SCAN+rVV10 in VASP. The learned potential PET-MAD ranked its faces and endings, and with D3 chose the arrangement, and but for magnetic metals and some other magnets set the film's thinning and inner displacements and each slab's far face, which DFT holds as they are. r²SCAN+rVV10 in our DFT code (PAW, 480 eV, dipole correction) relaxed up to 6 Å on each side of the interface, and the same atoms of each slab alone, for up to three pairs of endings. The values are those of the pair with the highest work of separation less the cost of its two cuts, which is the potential's less what the bare slabs gain in DFT. Band edges are those of the unstrained bulk crystals in HSE06, plus any spin–orbit shift from r²SCAN in VASP, lined up by the atoms' potentials in each slab's middle, and followed to the interface along any field there.", "check_against_measurements": {"summary": "The barriers were compared with published measurements on 249 pairs, whatever face was measured and with a pair's two barriers related by its measured gap, and were 0.45 eV off for electrons and 0.53 for holes (root mean square), with the largest misses on wide gaps. Their differences between two substrates under one metal beat predicting none, though for electrons only narrowly without the gaps of over 5 eV, but those between two metals on one substrate didn't: they were 0.44 eV off against 0.38, though 70% of those measured at 0.2 eV or more had the right sign. The works were compared with those of 62 pairs, mostly from liquid drops on ceramics or glass and then raised by 28% (the median by which the solid metals' calculated surface energies exceed their liquids' measured surface tensions), and were 0.76 J/m² too high on average, most of all on nitrides, SiC and diamond, and their differences were worse than predicting none (1.04 against 0.54 J/m²). The dipole is unchecked. Where two metals' barriers were calculated to differ by 0.65 eV or more, the measured difference was typically a third of that, so a ranking of metals is the calculation's, and may not hold in real contacts. The 25 electron barriers that were calculated at 0.6 eV or less, with 1.5 eV or more for holes, were 0.5 eV too low on average. About a fifth of the library was added after this comparison: most of its magnets, ordered alloys and semimetals, every crystal of over 24 atoms, and those with Pr, Nd or a noble gas. Eleven electron barriers with those metals, seven of them Cr's, were then 0.77 eV off, or 0.43 without Cr on BN, which was 2.2 eV too low. Three more were stopped unfinished.", "properties": {"electron barrier": {"bar": "missed, with an error in a change of substrate of 0.63 eV, against a bar of 0.40 and 1.31 for predicting no change", "least_change_taken_as_resolved": "0.65 eV"}, "hole barrier": {"bar": "missed, with an error in a change of substrate of 0.80 eV, against a bar of 0.40 and 1.71 for predicting no change", "least_change_taken_as_resolved": "0.8 eV"}}, "failed": {"a barrier's change between two metals on one substrate": "an error of 0.44 eV, against a bar of 0.40 and 0.38 for predicting no change", "work of separation": "an error in a change of 1.04 J/m², against a bar of 0.45 and 0.54 for predicting no change"}}, "known_limit": "Against measurements of liquid metals on crystals with a gap, this method's works of separation did worse than predicting no change. They are those of ideal, clean faces, and can be many times the measured ones, above all on diamond, SiC and nitrides.", "warnings": ["Nothing tests how far the two crystals would react in time, or whether this interface could be grown. Other faces, endings or oxygen contents can give very different values."], "caution": "Some of these results are doubtful; see the notes after them.", "substrate": {"formula": "Li2ZrF6", "space_group": "P-31m", "lattice_lengths_A": [4.905, 4.905, 4.611], "face": "(10-11)", "cells_in_the_ending": 1, "outer_planes_before_relaxing": "F, LiF at 1.2 Å, ZrF at 1.7 Å, LiF at 2.2 Å", "on_the_relaxed_bare_face": "each element's outermost atom lies at a depth of 0.0 Å for F, 1.5 Å for Li and 1.7 Å for Zr", "hse06_gap_eV": 8.98, "r2scan_rvv10_gap_without_spin_orbit_coupling_eV": 7.45, "spin_orbit_coupling_included": true, "bare_ionisation_energy_eV": 11.69, "bare_electron_affinity_eV": 2.71}, "film": {"formula": "TaSi2", "space_group": "P6_422", "lattice_lengths_A": [4.767, 4.767, 6.553], "face": "(10-10)", "cells_in_the_ending": 1, "outer_planes_before_relaxing": "Ta, Si₂ at 0.7 Å, Si at 1.3 Å, Ta₂ at 2.1 Å", "on_the_relaxed_bare_face": "each element's outermost atom lies at a depth of 0.0 Å for Ta and 0.3 Å for Si", "note": "The lattice lengths are the unstrained crystal's, and the bare levels the strained film's.", "bare_work_function_eV": 3.84}, "fit": "2 cells of TaSi₂(10-10) on 2 of Li₂ZrF₆(10-11), with [1-210] along [1-210], in 61.5 Å² and 162 atoms; the film is strained by +2.9% and −4.3% in the plane and +0.9% along its normal", "values": {"electron_barrier_eV": 0.89, "hole_barrier_eV": 8.1, "work_of_separation_J_per_m2": 0.75, "shortest_distance_across_A": 2.08, "interface_dipole_eV": 0.24}, "standard_errors": {}, "definitions": {"electron_barrier_eV": "The substrate's conduction edge less the Fermi level.", "hole_barrier_eV": "The Fermi level less the substrate's valence edge.", "work_of_separation_J_per_m2": "The energy to part the interface into two relaxed slabs, with the film still strained.", "shortest_distance_across_A": "The shortest distance between an atom of the substrate and one of the film.", "interface_dipole_eV": "How far joining raises the film's levels against the substrate's, from where a common vacuum level puts them."}, "search": ["the learned potential PET-MAD, with D3's dispersion, relaxed 32 placings of 2 pairs of endings, and has a work of separation of 1.02 J/m² for this one", "Li₂ZrF₆ ends, before relaxing and in one cell of its face, in F, LiF at 1.2 Å, ZrF at 1.7 Å, LiF at 2.2 Å", "TaSi₂ ends, before relaxing and in one cell of its face, in Ta, Si₂ at 0.7 Å, Si at 1.3 Å, Ta₂ at 2.1 Å", "TaSi₂ is chiral, and the search may have laid it in either hand"], "other_endings": ["in the same DFT with TaSi₂ ending in Si₂, Si at 0.7 Å, Ta₂ at 1.4 Å, Si at 2.2 Å, which ranks 0.42 J/m² behind: electron barrier 1.47 eV, hole barrier 7.52 eV, dipole +0.40 eV and work of separation 0.32 J/m², with a bare work function of 4.58 eV for TaSi₂ and Si–F nearest across (its joined cell's furthest atom, of Si, moved 0.42 Å)"], "bonding": "shortest distance across 2.08 Å (Ta–F, the film's atom first); contacts within 1.17 times their covalent radii and 0.7 Å of both atoms' shortest: Ta–F 4.9 per nm² at 2.08–2.31 Å, Si–Li 1.6 per nm² at 2.67 Å", "structure": {"cell_A": [[4.905, 0.0, 0.0], [0.0, 12.538, 0.0], [0.0, 0.0, 46.08]], "symbols": "F F Li F Zr F Li F F F F Li F Zr F Li F F F F Li F Zr F Li F F F F Li F Zr F Li F F F F Li F Zr F Li F F F F Li F Zr F Li F F F F Li F Zr F Li F F F F Li F Zr F Li F F F F Li F Zr F Li F F F F Li F Zr F Li F F F F Li F Zr F Li F F F F Li F Zr F Li F F Si Si Si Ta Ta Si Si Si Ta Si Si Si Ta Ta Si Si Si Ta Si Si Si Ta Ta Si Si Si Ta Si Si Si Ta Ta Si Si Si Ta Si Si Si Ta Ta Si Si Si Ta Si Si Si Ta Ta Si Si Si Ta", "substrate_atoms": 108, "positions_from_the_learned_potential_A": [[0.81, 5.82, 6.88], [0.83, 0.86, 7.87], [4.77, 2.35, 8.38], [4.03, 4.19, 8.39], [4.83, 6.07, 8.56], [3.15, 1.7, 8.86], [2.48, 3.48, 9.37], [1.58, 5.22, 9.47], [0.8, 2.68, 10.0], [4.08, 6.15, 10.5], [3.27, 3.6, 11.07], [2.45, 5.43, 11.27], [4.1, 0.92, 11.59], [0.01, 2.74, 11.88], [0.84, 4.57, 12.09], [2.44, 0.07, 12.31], [1.64, 1.84, 12.65], [3.27, 5.51, 13.14], [4.09, 2.8, 13.71], [3.27, 0.2, 14.18], [2.45, 1.98, 14.46], [1.63, 3.76, 14.75], [2.45, 5.6, 14.98], [0.82, 1.16, 15.22], [0.0, 2.94, 15.5], [4.09, 4.72, 15.79], [3.27, 2.12, 16.26], [1.63, 5.68, 16.83], [0.82, 3.08, 17.3], [4.91, 4.86, 17.59], [1.63, 0.37, 17.87], [2.45, 2.21, 18.11], [3.27, 4.04, 18.34], [2.45, 5.82, 18.63], [4.09, 1.33, 18.91], [0.82, 5.0, 19.38], [1.63, 2.29, 19.96], [3.26, 5.98, 20.52], [0.0, 1.5, 20.6], [4.11, 3.27, 21.05], [0.02, 5.11, 21.22], [3.3, 0.64, 21.53], [2.49, 2.47, 21.66], [1.64, 4.22, 22.09], [0.89, 1.63, 22.41], [4.17, 5.19, 23.13], [3.32, 2.64, 23.61], [2.53, 4.46, 23.69], [1.77, 6.14, 24.51], [0.11, 1.71, 24.21], [0.84, 3.52, 24.79], [0.44, 5.25, 25.52], [1.69, 0.82, 25.04], [4.1, 1.54, 26.04], [3.26, 12.09, 6.88], [3.28, 7.13, 7.87], [2.32, 8.61, 8.38], [1.57, 10.46, 8.39], [2.38, 12.34, 8.56], [0.69, 7.97, 8.86], [0.03, 9.75, 9.37], [4.03, 11.49, 9.47], [3.25, 8.95, 10.0], [1.63, 12.42, 10.5], [0.82, 9.87, 11.07], [4.9, 11.7, 11.27], [1.64, 7.19, 11.59], [2.47, 9.01, 11.88], [3.29, 10.84, 12.09], [4.9, 6.34, 12.31], [4.09, 8.11, 12.65], [0.82, 11.78, 13.14], [1.63, 9.07, 13.71], [0.82, 6.47, 14.18], [4.91, 8.25, 14.46], [4.09, 10.03, 14.75], [-0.0, 11.87, 14.98], [3.27, 7.43, 15.22], [2.45, 9.21, 15.5], [1.64, 10.99, 15.79], [0.82, 8.39, 16.26], [4.09, 11.95, 16.83], [3.27, 9.35, 17.3], [2.45, 11.13, 17.59], [4.09, 6.64, 17.87], [-0.0, 8.48, 18.11], [0.82, 10.31, 18.34], [0.0, 12.09, 18.63], [1.64, 7.6, 18.91], [3.27, 11.27, 19.38], [4.09, 8.56, 19.96], [0.8, 12.22, 20.48], [2.44, 7.77, 20.66], [1.65, 9.51, 21.08], [2.46, 11.36, 21.19], [0.84, 6.93, 21.55], [4.9, 8.69, 21.72], [4.07, 10.44, 22.04], [3.28, 7.88, 22.75], [1.68, 11.42, 23.11], [0.81, 8.87, 23.66], [0.0, 10.65, 23.66], [4.23, 12.36, 24.11], [2.44, 8.08, 24.54], [3.25, 9.93, 24.74], [2.6, 11.77, 24.8], [3.86, 7.35, 25.84], [1.25, 8.4, 26.18], [3.39, 9.75, 39.2], [1.35, 12.29, 39.19], [4.82, 1.62, 38.77], [1.08, 9.99, 37.98], [3.66, 12.04, 37.99], [2.37, 1.61, 37.42], [1.23, 12.07, 36.56], [3.51, 9.97, 36.56], [4.82, 1.61, 35.93], [1.2, 9.95, 35.28], [3.54, 12.08, 35.28], [2.37, 1.61, 34.64], [3.6, 9.96, 33.88], [1.15, 12.07, 33.88], [4.82, 1.61, 33.17], [3.68, 12.05, 32.46], [1.08, 9.97, 32.45], [2.37, 1.61, 31.86], [3.65, 9.96, 31.11], [1.12, 12.06, 31.12], [4.81, 1.62, 30.62], [1.14, 9.94, 29.75], [3.64, 12.1, 29.75], [2.33, 1.6, 28.93], [1.1, 11.96, 28.27], [3.68, 10.06, 28.28], [4.78, 1.59, 27.99], [3.39, 3.48, 39.2], [1.35, 6.02, 39.19], [4.82, 7.89, 38.77], [1.08, 3.72, 37.98], [3.66, 5.78, 37.99], [2.37, 7.88, 37.42], [1.23, 5.8, 36.56], [3.51, 3.7, 36.56], [4.82, 7.88, 35.93], [1.2, 3.68, 35.28], [3.54, 5.81, 35.28], [2.37, 7.88, 34.64], [3.6, 3.7, 33.88], [1.15, 5.8, 33.88], [4.83, 7.88, 33.15], [3.67, 5.79, 32.47], [1.06, 3.7, 32.46], [2.37, 7.88, 31.82], [3.62, 3.7, 31.13], [1.1, 5.8, 31.13], [4.84, 7.88, 30.53], [1.11, 3.67, 29.77], [3.61, 5.82, 29.77], [2.4, 7.88, 28.94], [1.05, 5.68, 28.28], [3.66, 3.82, 28.31], [4.86, 7.9, 27.84]], "relaxed_positions_A": [[0.81, 5.82, 6.88], [0.83, 0.86, 7.87], [4.77, 2.35, 8.38], [4.03, 4.19, 8.39], [4.83, 6.07, 8.56], [3.15, 1.7, 8.86], [2.48, 3.48, 9.37], [1.58, 5.22, 9.47], [0.8, 2.68, 10.0], [4.08, 6.15, 10.5], [3.27, 3.6, 11.07], [2.45, 5.43, 11.27], [4.1, 0.92, 11.59], [0.01, 2.74, 11.88], [0.84, 4.57, 12.09], [2.44, 0.07, 12.31], [1.64, 1.84, 12.65], [3.27, 5.51, 13.14], [4.09, 2.8, 13.71], [3.27, 0.2, 14.18], [2.45, 1.98, 14.46], [1.63, 3.76, 14.75], [2.45, 5.6, 14.98], [0.82, 1.16, 15.22], [0.0, 2.94, 15.5], [4.09, 4.72, 15.79], [3.27, 2.12, 16.26], [1.63, 5.68, 16.83], [0.82, 3.08, 17.3], [4.91, 4.86, 17.59], [1.63, 0.37, 17.87], [2.45, 2.21, 18.11], [3.27, 4.04, 18.34], [2.45, 5.82, 18.63], [4.09, 1.33, 18.91], [0.82, 5.0, 19.38], [1.63, 2.29, 19.96], [3.27, 5.97, 20.45], [0.01, 1.46, 20.65], [4.1, 3.25, 20.97], [-0.01, 5.08, 21.24], [3.31, 0.62, 21.49], [2.51, 2.43, 21.72], [1.63, 4.21, 22.07], [0.89, 1.59, 22.37], [4.08, 5.17, 23.07], [3.36, 2.59, 23.54], [2.47, 4.38, 23.76], [1.75, 6.08, 24.53], [0.12, 1.61, 24.21], [0.88, 3.44, 24.73], [0.59, 5.04, 25.81], [1.69, 0.72, 25.01], [4.12, 1.5, 26.02], [3.26, 12.09, 6.88], [3.28, 7.13, 7.87], [2.32, 8.61, 8.38], [1.57, 10.46, 8.39], [2.38, 12.34, 8.56], [0.69, 7.97, 8.86], [0.03, 9.75, 9.37], [4.03, 11.49, 9.47], [3.25, 8.95, 10.0], [1.63, 12.42, 10.5], [0.82, 9.87, 11.07], [4.9, 11.7, 11.27], [1.64, 7.19, 11.59], [2.47, 9.01, 11.88], [3.29, 10.84, 12.09], [4.9, 6.34, 12.31], [4.09, 8.11, 12.65], [0.82, 11.78, 13.14], [1.63, 9.07, 13.71], [0.82, 6.47, 14.18], [4.91, 8.25, 14.46], [4.09, 10.03, 14.75], [0.0, 11.87, 14.98], [3.27, 7.43, 15.22], [2.45, 9.21, 15.5], [1.64, 10.99, 15.79], [0.82, 8.39, 16.26], [4.09, 11.95, 16.83], [3.27, 9.35, 17.3], [2.45, 11.13, 17.59], [4.09, 6.64, 17.87], [0.0, 8.48, 18.11], [0.82, 10.31, 18.34], [0.0, 12.09, 18.63], [1.64, 7.6, 18.91], [3.27, 11.27, 19.38], [4.09, 8.56, 19.96], [0.82, 12.22, 20.4], [2.45, 7.74, 20.75], [1.64, 9.49, 21.0], [2.44, 11.34, 21.23], [0.82, 6.9, 21.51], [4.91, 8.66, 21.78], [4.07, 10.42, 22.02], [3.23, 7.85, 22.69], [1.58, 11.4, 23.03], [0.79, 8.81, 23.58], [-0.05, 10.58, 23.73], [4.16, 12.31, 24.12], [2.42, 8.02, 24.54], [3.22, 9.88, 24.68], [2.77, 11.75, 25.4], [3.85, 7.39, 25.82], [1.24, 8.45, 26.1], [3.41, 9.8, 39.26], [1.37, 12.33, 39.26], [4.84, 1.66, 38.84], [1.1, 10.04, 38.04], [3.68, 12.09, 38.05], [2.39, 1.66, 37.48], [1.25, 12.11, 36.62], [3.53, 10.01, 36.62], [4.84, 1.66, 35.99], [1.22, 10.0, 35.34], [3.56, 12.12, 35.34], [2.39, 1.66, 34.7], [3.62, 10.01, 33.94], [1.17, 12.11, 33.94], [4.84, 1.66, 33.2], [3.71, 12.1, 32.49], [1.09, 10.02, 32.49], [2.39, 1.66, 31.89], [3.69, 10.0, 31.15], [1.11, 12.12, 31.17], [4.84, 1.66, 30.65], [1.18, 9.99, 29.78], [3.65, 12.14, 29.77], [2.35, 1.64, 28.96], [1.07, 12.02, 28.28], [3.82, 10.13, 28.25], [4.79, 1.64, 27.98], [3.41, 3.53, 39.26], [1.37, 6.06, 39.26], [4.84, 7.93, 38.84], [1.1, 3.77, 38.04], [3.68, 5.82, 38.05], [2.39, 7.93, 37.48], [1.25, 5.84, 36.62], [3.53, 3.75, 36.62], [4.84, 7.93, 35.99], [1.22, 3.73, 35.34], [3.56, 5.85, 35.34], [2.39, 7.93, 34.7], [3.62, 3.74, 33.94], [1.17, 5.84, 33.94], [4.85, 7.93, 33.17], [3.7, 5.83, 32.5], [1.08, 3.75, 32.5], [2.4, 7.93, 31.85], [3.67, 3.74, 31.16], [1.09, 5.85, 31.18], [4.85, 7.93, 30.57], [1.16, 3.73, 29.81], [3.61, 5.86, 29.79], [2.42, 7.94, 28.93], [1.05, 5.77, 28.33], [3.86, 3.92, 28.23], [4.87, 7.93, 27.82]], "largest_force_eV_per_A": 0.076}, "notes_on_the_results": {"warnings": ["The crystals have begun to react or mix, and the values include that. These atoms have lost at least half of their shortest bonds to their own crystal, and are bonded to the other: 1 Li of Li₂ZrF₆ (from F to Si) and 1 F of Li₂ZrF₆ (from Li to Ta)."]}, "run_times": ["structure search with the learned potential PET-MAD and D3 (162 atoms): 288 s on 16 vCPUs (AMD EPYC).", "r²SCAN+rVV10 potentials and edges of a bulk crystal in our DFT code (9 atoms): 6 s on 16 vCPUs (AMD EPYC).", "HSE06 band edges of a bulk crystal in our DFT code (9 atoms): 6 s on 16 vCPUs (AMD EPYC).", "r²SCAN+rVV10 relaxation of a slab in our DFT code, 5 runs (54 to 162 atoms): 84 to 990 s each on 16 vCPUs (Intel Xeon).", "r²SCAN+rVV10 single point of a slab in our DFT code, 2 runs (162 atoms): 129 to 150 s each on 60 vCPUs (AMD EPYC).", "r²SCAN+rVV10 single point of a slab in our DFT code, 3 runs (54 to 108 atoms): 57 to 232 s each on 16 vCPUs (Intel Xeon)."]}